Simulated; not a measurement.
{"material": "I4₁md TaP(001) on P-4m2 InGaP₂(100) [zincblende (110)]", "family": "metals on semiconductors and insulators", "design": {"substrate": "InGaP2", "film": "TaP", "fit": 1}, "method": "One abrupt interface between two stoichiometric slabs in vacuum, at 0 K, with the film strained to the substrate. The bulk runs that line the slabs up are on that build too, but HSE06's edges are from an earlier one, and keep the places that they have there against the middle of r²SCAN+rVV10's gap. Indices are on the axes of each space group's standard setting. Each crystal was relaxed beforehand in r²SCAN+rVV10 in VASP. The learned potential PET-MAD ranked its faces and endings, and with D3 chose the arrangement, and but for magnetic metals and some other magnets set the film's thinning and inner displacements and each slab's far face, which DFT holds as they are. On earlier builds of our DFT code (PAW, 480 eV, dipole correction), r²SCAN+rVV10 first relaxed up to 6 Å on each side of the interface, and the same atoms of each slab alone, for up to three pairs of endings. The reported pair is the one that then had the highest work of separation less the cost of its two cuts, which is the potential's less what the bare slabs gain in DFT. The (001) of TaP is cut with its metal outermost. Wherever its bare slab's outer plane isn't yet wholly of P, the method starts that slab again with its outer bilayer slid and turned over, so that each Ta lies over an atom of P in the next bilayer, and each P over one of Ta. The film is then joined to the substrate again. PET-MAD, with D3, tries 48 placings of the two relaxed slabs as rigid bodies, and r²SCAN+rVV10 relaxes the best. That cell ends 0.70 J/m² above the first, so the first is reported. In the reported joined cell, TaP's outer plane is still wholly of Ta. The other bare slab is the search's own, and may not be its lowest. Band edges are those of the unstrained bulk crystals in HSE06, plus any spin–orbit shift, lined up by the atoms' potentials in each slab's middle, and followed to the interface along any field there. The spin–orbit shifts of InGaP₂ are from r²SCAN in VASP.", "check_against_measurements": {"summary": "The barriers were compared with published measurements on 249 pairs, whatever face was measured and with a pair's two barriers related by its measured gap, and were 0.45 eV off for electrons and 0.53 for holes (root mean square), with the largest misses on wide gaps. Their differences between two substrates under one metal beat predicting none, though for electrons only narrowly without the gaps of over 5 eV, but those between two metals on one substrate didn't: they were 0.44 eV off against 0.38, though 70% of those measured at 0.2 eV or more had the right sign. The works were compared with those of 62 pairs, mostly from liquid drops on ceramics or glass and then raised by 28% (the median by which the solid metals' calculated surface energies exceed their liquids' measured surface tensions), and were 0.76 J/m² too high on average, most of all on nitrides, SiC and diamond, and their differences were worse than predicting none (1.04 against 0.54 J/m²). The dipole is unchecked. Where two metals' barriers were calculated to differ by 0.65 eV or more, the measured difference was typically a third of that, so a ranking of metals is the calculation's, and may not hold in real contacts. The 25 electron barriers that were calculated at 0.6 eV or less, with 1.5 eV or more for holes, were 0.5 eV too low on average. About a fifth of the library was added after this comparison: most of its magnets, ordered alloys and semimetals, every crystal of over 24 atoms, and those with Pr, Nd or a noble gas. Eleven electron barriers with those metals, seven of them Cr's, were then 0.77 eV off, or 0.43 without Cr on BN, which was 2.2 eV too low. Three more were stopped unfinished.", "properties": {"electron barrier": {"bar": "missed, with an error in a change of substrate of 0.63 eV, against a bar of 0.40 and 1.31 for predicting no change", "least_change_taken_as_resolved": "0.65 eV"}, "hole barrier": {"bar": "missed, with an error in a change of substrate of 0.80 eV, against a bar of 0.40 and 1.71 for predicting no change", "least_change_taken_as_resolved": "0.8 eV"}}, "failed": {"a barrier's change between two metals on one substrate": "an error of 0.44 eV, against a bar of 0.40 and 0.38 for predicting no change", "work of separation": "an error in a change of 1.04 J/m², against a bar of 0.45 and 0.54 for predicting no change"}}, "known_limit": "Against measurements of liquid metals on crystals with a gap, this method's works of separation did worse than predicting no change. They are those of ideal, clean faces, and can be many times the measured ones, above all on diamond, SiC and nitrides.", "warnings": ["Under this face, InGaP₂'s ordered cell has planes with unlike shares of In and Ga, where a random alloy's are alike. So its bare levels and the values belong to this ordering and ending, and needn't be the alloy's.", "InGaP₂ is a small ordered cell, which stands for a crystal whose mixed atoms are usually disordered. Its gap and band edges may differ from a random one's by a few tenths of an eV.", "Nothing tests how far the two crystals would react in time, or whether this interface could be grown. Other faces, endings or oxygen contents can give very different values."], "caution": "Some of these results are doubtful; see the notes after them.", "substrate": {"formula": "InGaP2", "space_group": "P-4m2", "lattice_lengths_A": [3.985, 3.985, 5.709], "face": "(100)", "cells_in_the_ending": 1, "outer_planes_before_relaxing": "GaP, InP at 2.0 Å", "on_the_relaxed_bare_face": "each element's outermost atom lies at a depth of 0.0 Å for P, 0.7 Å for Ga and 2.1 Å for In", "hse06_gap_eV": 1.78, "r2scan_rvv10_gap_without_spin_orbit_coupling_eV": 1.4, "spin_orbit_coupling_included": true, "bare_ionisation_energy_eV": 5.76, "bare_electron_affinity_eV": 3.98}, "film": {"formula": "TaP", "space_group": "I4_1md", "lattice_lengths_A": [3.318, 3.318, 11.35], "face": "(001)", "cells_in_the_ending": 1, "outer_planes_before_relaxing": "Ta, P at 0.9 Å, Ta at 2.8 Å", "on_the_relaxed_bare_face": "each element's outermost atom lies at a depth of 0.0 Å for P and 0.9 Å for Ta", "note": "The lattice lengths are the unstrained crystal's, and the bare levels the strained film's.", "bare_work_function_eV": 4.43}, "fit": "6 cells of TaP(001) on 3 of InGaP₂(100), with [010] along [011], in 68.2 Å² and 132 atoms; the film is strained by +5.0% and −1.6% in the plane and −1.1% along its normal", "values": {"electron_barrier_eV": 1.06, "hole_barrier_eV": 0.72, "work_of_separation_J_per_m2": 1.43, "shortest_distance_across_A": 2.5, "interface_dipole_eV": -0.61}, "standard_errors": {"electron_barrier_eV": 0.05, "hole_barrier_eV": 0.05, "work_of_separation_J_per_m2": 0.02, "interface_dipole_eV": 0.22}, "definitions": {"electron_barrier_eV": "The substrate's conduction edge less the Fermi level.", "hole_barrier_eV": "The Fermi level less the substrate's valence edge.", "work_of_separation_J_per_m2": "The energy to part the interface into two relaxed slabs, with the film still strained.", "shortest_distance_across_A": "The shortest distance between an atom of the substrate and one of the film.", "interface_dipole_eV": "How far joining raises the film's levels against the substrate's, from where a common vacuum level puts them.", "standard_errors": "Rough allowances for tied endings, a field in a slab, charge in r²SCAN's bands or a semimetal's gap on the k-mesh. They aren't statistical, and leave out the method's own error."}, "search": ["the learned potential PET-MAD, with D3's dispersion, relaxed 32 placings of 2 pairs of endings, and has a work of separation of 2.95 J/m² for this one, against its own bare slabs", "InGaP₂ ends, before relaxing and in one cell of its face, in GaP, InP at 2.0 Å", "TaP ends, before relaxing and in one cell of its face, in Ta, P at 0.9 Å, Ta at 2.8 Å", "InGaP₂'s indices are on its ordered cell's axes, and its (100) is the (110) face of its parent zincblende"], "other_endings": ["ranked 0.05 J/m² behind, before the first pair was started again, was the pair with InGaP₂ ending in InP, GaP at 2.0 Å", "only the first pair of endings was started again, so the others' values aren't given", "another pair of endings tied with the first, in that ranking or in the potential's alone"], "bonding": "shortest distance across 2.50 Å (Ta–P, the film's atom first); contacts within 1.17 times their covalent radii and 0.7 Å of both atoms' shortest: Ta–P 11.7 per nm² at 2.50–2.75 Å, Ta–Ga 11.7 per nm² at 2.68–3.07 Å", "structure": {"cell_A": [[3.985, 5.709, 0.0], [-7.969, 5.709, 0.0], [0.0, 0.0, 50.4]], "symbols": "In P Ga P In P Ga P In P Ga P In P Ga P In P Ga P In P Ga P In P Ga P In P Ga P In P Ga P In P Ga P In P Ga P In P Ga P In P Ga P In P Ga P In P Ga P In P Ga P In P Ga P In P Ga P P Ta P Ta P Ta P Ta P Ta P Ta P Ta P Ta P Ta P Ta P Ta P Ta P Ta P Ta P Ta P Ta P Ta P Ta P Ta P Ta P Ta P Ta P Ta P Ta P Ta P Ta P Ta P Ta P Ta P Ta", "substrate_atoms": 72, "positions_from_the_learned_potential_A": [[-3.99, 5.31, 7.65], [-2.0, 9.66, 7.09], [-1.99, 8.55, 9.2], [-3.98, 7.24, 9.22], [-3.98, 5.7, 11.26], [-1.99, 9.84, 11.22], [-1.99, 8.56, 13.23], [-3.98, 7.26, 13.23], [-3.98, 5.71, 15.22], [-1.99, 9.87, 15.22], [-1.99, 8.56, 17.21], [-3.98, 7.26, 17.21], [-3.98, 5.71, 19.2], [-1.99, 9.87, 19.2], [-1.99, 8.56, 21.2], [-3.98, 7.26, 21.2], [-3.98, 5.71, 23.19], [-1.99, 9.87, 23.19], [-2.03, 8.51, 25.13], [-4.03, 7.22, 25.2], [-4.09, 5.52, 27.08], [-2.13, 9.75, 27.09], [-2.65, 8.66, 29.13], [-3.8, 6.6, 29.29], [-3.99, 11.01, 7.65], [1.99, 3.95, 7.09], [-5.98, 8.55, 9.2], [0.0, 1.53, 9.22], [-3.98, 11.41, 11.26], [1.99, 4.13, 11.22], [1.99, 2.85, 13.23], [-0.0, 1.55, 13.23], [0.0, 0.0, 15.22], [1.99, 4.16, 15.22], [1.99, 2.85, 17.21], [-0.0, 1.55, 17.21], [0.0, 0.0, 19.2], [1.99, 4.16, 19.2], [1.99, 2.85, 21.2], [-0.0, 1.55, 21.2], [0.0, 0.0, 23.19], [1.99, 4.16, 23.19], [2.01, 2.89, 25.2], [0.03, 1.57, 25.2], [0.04, 0.12, 27.25], [2.04, 4.23, 27.19], [2.3, 3.77, 29.51], [0.26, 0.97, 29.7], [-0.01, 5.31, 7.65], [-2.0, 3.95, 7.09], [-1.99, 2.84, 9.2], [0.0, 7.24, 9.22], [0.0, 5.7, 11.26], [-1.99, 4.13, 11.22], [-1.99, 2.85, 13.23], [-0.0, 7.26, 13.23], [0.0, 5.71, 15.22], [-1.99, 4.16, 15.22], [-1.99, 2.85, 17.21], [-0.0, 7.26, 17.21], [0.0, 5.71, 19.2], [-1.99, 4.16, 19.2], [-1.99, 2.85, 21.2], [-0.0, 7.26, 21.2], [0.0, 5.71, 23.19], [-1.99, 4.16, 23.19], [-1.97, 2.84, 25.14], [0.01, 7.27, 25.18], [0.03, 5.77, 27.21], [-1.94, 4.21, 27.04], [-2.2, 3.48, 29.25], [0.5, 7.2, 29.28], [-0.43, 5.78, 43.31], [-2.75, 5.3, 42.45], [-1.42, 4.35, 40.49], [-1.75, 6.73, 39.53], [-2.75, 5.3, 37.68], [-0.43, 5.78, 36.77], [-1.76, 6.73, 34.85], [-1.41, 4.35, 33.94], [-0.44, 5.73, 32.0], [1.98, 6.25, 31.15], [2.23, 3.87, 43.31], [-0.09, 3.4, 42.45], [1.24, 2.45, 40.49], [0.9, 4.83, 39.53], [-0.1, 3.4, 37.68], [2.23, 3.88, 36.77], [0.88, 4.84, 34.88], [1.25, 2.48, 34.02], [2.23, 3.89, 32.14], [-3.46, 10.19, 31.24], [-3.08, 7.68, 43.31], [-5.41, 7.2, 42.45], [-4.08, 6.26, 40.49], [-4.41, 8.63, 39.53], [-5.41, 7.21, 37.68], [-3.09, 7.68, 36.77], [-4.39, 8.63, 34.88], [-4.09, 6.25, 33.92], [-3.08, 7.73, 32.08], [-0.72, 8.17, 31.22], [-2.42, 2.92, 43.31], [-0.76, 8.16, 42.45], [0.57, 7.21, 40.49], [-3.75, 3.88, 39.53], [-0.76, 8.16, 37.68], [-2.42, 2.93, 36.77], [-3.74, 3.88, 34.86], [0.56, 7.19, 33.92], [-2.4, 2.91, 32.09], [-0.04, 3.28, 31.2], [0.24, 1.02, 43.31], [1.9, 6.25, 42.45], [3.23, 5.3, 40.49], [-1.09, 1.97, 39.53], [1.9, 6.26, 37.68], [0.23, 1.02, 36.77], [-1.11, 1.98, 34.89], [3.21, 5.29, 34.02], [0.23, 1.05, 32.29], [-5.5, 7.22, 31.17], [-5.08, 4.83, 43.31], [-3.41, 10.06, 42.45], [-2.09, 9.11, 40.49], [-6.4, 5.78, 39.53], [-3.42, 10.06, 37.68], [-5.08, 4.83, 36.77], [-6.39, 5.78, 34.89], [-2.08, 9.13, 33.95], [-5.09, 4.83, 32.04], [-2.78, 5.33, 31.21]], "relaxed_positions_A": [[-3.99, 5.31, 7.65], [-2.0, 9.66, 7.09], [-1.99, 8.55, 9.2], [-3.98, 7.24, 9.22], [-3.98, 5.7, 11.26], [-1.99, 9.84, 11.22], [-1.99, 8.56, 13.23], [-3.98, 7.26, 13.23], [-3.98, 5.71, 15.22], [-1.99, 9.87, 15.22], [-1.99, 8.56, 17.21], [-3.98, 7.26, 17.21], [-3.98, 5.71, 19.2], [-1.99, 9.87, 19.2], [-1.99, 8.56, 21.2], [-3.98, 7.26, 21.2], [-3.98, 5.71, 23.19], [-1.99, 9.87, 23.19], [-2.05, 8.51, 25.13], [-4.04, 7.21, 25.2], [-4.1, 5.53, 27.09], [-2.14, 9.75, 27.11], [-2.72, 8.68, 29.16], [-3.8, 6.56, 29.34], [-3.99, 11.01, 7.65], [1.99, 3.95, 7.09], [-5.98, 8.55, 9.2], [0.0, 1.53, 9.22], [-3.98, 11.41, 11.26], [1.99, 4.13, 11.22], [1.99, 2.85, 13.23], [0.0, 1.55, 13.23], [0.0, 0.0, 15.22], [1.99, 4.16, 15.22], [1.99, 2.85, 17.21], [0.0, 1.55, 17.21], [0.0, 0.0, 19.2], [1.99, 4.16, 19.2], [1.99, 2.85, 21.2], [0.0, 1.55, 21.2], [0.0, 0.0, 23.19], [1.99, 4.16, 23.19], [2.01, 2.89, 25.19], [0.03, 1.59, 25.19], [0.04, 0.16, 27.26], [2.05, 4.25, 27.15], [2.24, 3.89, 29.49], [0.28, 0.97, 29.74], [-0.01, 5.31, 7.65], [-2.0, 3.95, 7.09], [-1.99, 2.84, 9.2], [0.0, 7.24, 9.22], [0.0, 5.7, 11.26], [-1.99, 4.13, 11.22], [-1.99, 2.85, 13.23], [0.0, 7.26, 13.23], [0.0, 5.71, 15.22], [-1.99, 4.16, 15.22], [-1.99, 2.85, 17.21], [0.0, 7.26, 17.21], [0.0, 5.71, 19.2], [-1.99, 4.16, 19.2], [-1.99, 2.85, 21.2], [0.0, 7.26, 21.2], [0.0, 5.71, 23.19], [-1.99, 4.16, 23.19], [-1.98, 2.84, 25.15], [-0.01, 7.28, 25.18], [0.03, 5.77, 27.19], [-1.95, 4.2, 27.05], [-2.37, 3.5, 29.26], [0.52, 7.12, 29.31], [-0.41, 5.77, 43.38], [-2.73, 5.3, 42.51], [-1.4, 4.35, 40.55], [-1.73, 6.73, 39.59], [-2.73, 5.3, 37.75], [-0.41, 5.78, 36.84], [-1.74, 6.73, 34.91], [-1.4, 4.34, 33.97], [-0.41, 5.74, 32.06], [1.99, 6.24, 31.2], [2.25, 3.87, 43.38], [-0.07, 3.4, 42.51], [1.26, 2.45, 40.55], [0.92, 4.83, 39.59], [-0.07, 3.4, 37.75], [2.25, 3.88, 36.84], [0.9, 4.84, 34.94], [1.26, 2.47, 34.06], [2.25, 3.87, 32.22], [-3.45, 10.19, 31.27], [-3.06, 7.68, 43.38], [-5.38, 7.2, 42.51], [-4.06, 6.25, 40.55], [-4.39, 8.63, 39.59], [-5.39, 7.21, 37.75], [-3.06, 7.68, 36.84], [-4.37, 8.63, 34.94], [-4.06, 6.26, 33.96], [-3.05, 7.72, 32.11], [-0.71, 8.18, 31.21], [-2.4, 2.92, 43.38], [-0.73, 8.15, 42.51], [0.59, 7.2, 40.55], [-3.72, 3.87, 39.59], [-0.74, 8.16, 37.75], [-2.4, 2.92, 36.84], [-3.73, 3.87, 34.91], [0.58, 7.19, 33.96], [-2.37, 2.9, 32.13], [-0.01, 3.28, 31.21], [0.26, 1.02, 43.38], [1.92, 6.25, 42.51], [3.25, 5.3, 40.55], [-1.07, 1.97, 39.59], [1.92, 6.25, 37.75], [0.26, 1.02, 36.84], [-1.09, 1.98, 34.94], [3.23, 5.29, 34.05], [0.27, 1.05, 32.3], [-5.45, 7.23, 31.21], [-5.05, 4.82, 43.38], [-3.39, 10.06, 42.51], [-2.06, 9.11, 40.55], [-6.38, 5.78, 39.59], [-3.39, 10.06, 37.75], [-5.06, 4.83, 36.84], [-6.37, 5.78, 34.94], [-2.07, 9.11, 33.98], [-5.07, 4.84, 32.1], [-2.74, 5.28, 31.22]], "largest_force_eV_per_A": 0.049}, "notes_on_the_results": {"warnings": ["TaP has few states at its Fermi level, which its faces, strain or doping can therefore move, and it's calculated without spin–orbit coupling.", "The crystals have begun to react or mix, and the values include that. These atoms have lost at least half of their shortest bonds to their own crystal, and are bonded to the other: 1 Ga of InGaP₂ (from P to Ta) and 1 P of InGaP₂ (from Ga to Ta).", "Alone, the slab of TaP has rearranged, moving an atom of Ta by 2.0 Å. Its bare levels are that slab's, and the work is measured against it.", "The new slab is one more start, and not a search of the face's reconstructions, and the second joined cell is one more placing. A lower joined cell would have a higher work, and could have another line-up and dipole. The comparison with measurements had each search's own bare slabs and joined cell, so it doesn't test a work that is found this way.", "The pairs of endings were ranked before this one was started again, and another could come first if it were too. The standard errors don't allow for that."]}, "run_times": ["structure search with the learned potential PET-MAD and D3 (132 atoms): 216 s on 16 vCPUs (Intel Xeon).", "r²SCAN+rVV10 potentials and edges of a bulk crystal in our DFT code (4 atoms): 5 s on 16 vCPUs (AMD EPYC).", "HSE06 band edges of a bulk crystal in our DFT code (4 atoms): 8 s on 16 vCPUs (AMD EPYC).", "r²SCAN+rVV10 relaxation of a slab in our DFT code, 5 runs (60 to 132 atoms): 37 to 215 s each on 16 vCPUs (AMD EPYC).", "r²SCAN+rVV10 single point of a slab in our DFT code, 2 runs (132 atoms): 290 to 309 s each on 60 vCPUs (Intel Xeon).", "r²SCAN+rVV10 single point of a slab in our DFT code, 3 runs (60 to 72 atoms): 85 to 207 s each on 16 vCPUs (AMD EPYC, Intel Xeon).", "r²SCAN+rVV10 single point of a slab in our DFT code, 2 runs (132 atoms): 190 to 344 s each on 32 vCPUs (AMD EPYC).", "r²SCAN+rVV10 single point of a slab in our DFT code, 3 runs (60 to 72 atoms): 68 to 152 s each on 16 vCPUs (AMD EPYC, Intel Xeon).", "potentials and band edges of a bulk crystal in our DFT code, in r²SCAN+rVV10 (4 atoms): 8 s on 16 vCPUs (AMD EPYC).", "r²SCAN+rVV10 relaxation of a slab in our DFT code (60 atoms): 304 s on 8 vCPUs (Intel Xeon).", "search of a film's placings with the learned potential PET-MAD and D3 (132 atoms): 60 s on 16 vCPUs (Intel Xeon).", "r²SCAN+rVV10 relaxation of a slab in our DFT code (132 atoms): 397 s on 16 vCPUs (AMD EPYC).", "HSE06 band edges of InGaP₂, at listed points and over the zone, in our DFT code (4 atoms): 10 s on 16 vCPUs (Intel Xeon)."]}